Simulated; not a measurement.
{"series": "Diffusion of La along grain boundaries of Mo (bcc)", "what_changes": "the boundary", "about": "These values are gathered from the members' own records, and the series may have further members that aren't given here. A pair of members is compared in the methods that have both. The methods disagree on it if two put it in opposite orders, each by more than any stated margin, and it's otherwise too close to tell if one is within that margin. Signs are counted likewise. A percentage is null where the mean size is within the margin. Agreement between methods doesn't show that they're right.", "quantities": [{"quantity": "activation energy in the easiest direction, in eV", "methods_and_checks": ["r²SCAN forms and saddles in the DFT code, from a learned potential's search, with the other methods as single points on those structures, scaled to their own lattices. They're at 0 K, with one defect in a small periodic cell. Each activation energy counts from the lowest state in its own cell, so a boundary that binds the mover can have a higher one than the crystal and still carry more. H, B, C, N and O were made to travel only as interstitials. This sort missed its lab check, of activation energies in metals. Differences between guests in one metal were off by 0.41 eV, or 148% of their measured size. Differences between metals' self-diffusion were off by 0.50 eV, or 54% of their measured size. Most guests' measurements are of the triple product, which includes segregation, and were compared with the route's top over the guest in the perfect crystal. The median of three of our higher-energy boundaries stood for a polycrystal. Each was taken in its easiest direction, though a real polycrystal needs the harder ones too."], "members": [{"member": "Σ3 (112)[1-10] symmetric tilt boundary", "r²SCAN": 3.81, "PBEsol": 3.73, "RPBE": 3.43}, {"member": "Σ5 (310)[001] symmetric tilt boundary", "r²SCAN": 3.05, "PBEsol": 2.87, "RPBE": 2.97}, {"member": "Σ3 (111)[1-10] symmetric tilt boundary", "r²SCAN": 2.98, "PBEsol": 3.04, "RPBE": 2.87}, {"member": "Σ9 (114)[1-10] symmetric tilt boundary", "r²SCAN": 3.44, "PBEsol": 3.49, "RPBE": 3.23}], "agreement": {"margin": 0.05, "all methods": {"on_each_member's_sign": {"agree": 4, "disagree": 0}, "on_each_pair's_order": {"agree": 5, "disagree": 1}}, "PBEsol against r²SCAN": {"on_each_member's_sign": {"agree": 4, "disagree": 0}, "on_each_pair's_order": {"agree": 5, "disagree": 1}, "mean_difference": -0.0375, "mean_absolute_difference_as_percent_of_the_mean_size": 2.8, "mean_absolute_difference_in_changes_between_members_as_percent_of_their_mean_size": 29.5}, "RPBE against r²SCAN": {"on_each_member's_sign": {"agree": 4, "disagree": 0}, "on_each_pair's_order": {"agree": 6, "disagree": 0}, "mean_difference": -0.195, "mean_absolute_difference_as_percent_of_the_mean_size": 5.9, "mean_absolute_difference_in_changes_between_members_as_percent_of_their_mean_size": 34.7}}}, {"quantity": "segregation energy of the lowest state, in eV (negative where it's bound)", "methods_and_checks": ["r²SCAN forms and saddles in the DFT code, from a learned potential's search, with the other methods as single points on those structures, scaled to their own lattices. They're at 0 K, with one defect in a small periodic cell. Each activation energy counts from the lowest state in its own cell, so a boundary that binds the mover can have a higher one than the crystal and still carry more. H, B, C, N and O were made to travel only as interstitials. This sort missed its lab check, of activation energies in metals. Differences between guests in one metal were off by 0.41 eV, or 148% of their measured size. Differences between metals' self-diffusion were off by 0.50 eV, or 54% of their measured size. Most guests' measurements are of the triple product, which includes segregation, and were compared with the route's top over the guest in the perfect crystal. The median of three of our higher-energy boundaries stood for a polycrystal. Each was taken in its easiest direction, though a real polycrystal needs the harder ones too."], "members": [{"member": "Σ3 (112)[1-10] symmetric tilt boundary", "r²SCAN": -0.53, "PBEsol": -0.43, "RPBE": -0.46}, {"member": "Σ5 (310)[001] symmetric tilt boundary", "r²SCAN": -2.05, "PBEsol": -1.82, "RPBE": -2.06}, {"member": "Σ3 (111)[1-10] symmetric tilt boundary", "r²SCAN": -2.11, "PBEsol": -1.84, "RPBE": -2.03}, {"member": "Σ9 (114)[1-10] symmetric tilt boundary", "r²SCAN": -3.15, "PBEsol": -2.87, "RPBE": -2.98}], "agreement": {"margin": 0.05, "all methods": {"on_each_member's_sign": {"agree": 4, "disagree": 0}, "on_each_pair's_order": {"agree": 5, "disagree": 0, "too_close_to_tell": 1}}, "PBEsol against r²SCAN": {"on_each_member's_sign": {"agree": 4, "disagree": 0}, "on_each_pair's_order": {"agree": 5, "disagree": 0, "too_close_to_tell": 1}, "mean_difference": 0.22, "mean_absolute_difference_as_percent_of_the_mean_size": 11.2, "mean_absolute_difference_in_changes_between_members_as_percent_of_their_mean_size": 7.3}, "RPBE against r²SCAN": {"on_each_member's_sign": {"agree": 4, "disagree": 0}, "on_each_pair's_order": {"agree": 5, "disagree": 0, "too_close_to_tell": 1}, "mean_difference": 0.0775, "mean_absolute_difference_as_percent_of_the_mean_size": 4.2, "mean_absolute_difference_in_changes_between_members_as_percent_of_their_mean_size": 6.9}}}, {"quantity": "activation energy in the easiest direction less the perfect crystal's, in eV", "methods_and_checks": ["r²SCAN forms and saddles in the DFT code, from a learned potential's search, with the other methods as single points on those structures, scaled to their own lattices. They're at 0 K, with one defect in a small periodic cell. Each activation energy counts from the lowest state in its own cell, so a boundary that binds the mover can have a higher one than the crystal and still carry more. H, B, C, N and O were made to travel only as interstitials. This sort missed its lab check, of activation energies in metals. Differences between guests in one metal were off by 0.41 eV, or 148% of their measured size. Differences between metals' self-diffusion were off by 0.50 eV, or 54% of their measured size. Most guests' measurements are of the triple product, which includes segregation, and were compared with the route's top over the guest in the perfect crystal. The median of three of our higher-energy boundaries stood for a polycrystal. Each was taken in its easiest direction, though a real polycrystal needs the harder ones too."], "members": [{"member": "Σ3 (112)[1-10] symmetric tilt boundary", "r²SCAN": -0.17, "PBEsol": -0.16, "RPBE": -0.13}, {"member": "Σ5 (310)[001] symmetric tilt boundary", "r²SCAN": -0.94, "PBEsol": -1.02, "RPBE": -0.59}, {"member": "Σ3 (111)[1-10] symmetric tilt boundary", "r²SCAN": -1.01, "PBEsol": -0.85, "RPBE": -0.69}, {"member": "Σ9 (114)[1-10] symmetric tilt boundary", "r²SCAN": -0.54, "PBEsol": -0.4, "RPBE": -0.33}], "agreement": {"margin": 0.05, "all methods": {"on_each_member's_sign": {"agree": 4, "disagree": 0}, "on_each_pair's_order": {"agree": 5, "disagree": 1}}, "PBEsol against r²SCAN": {"on_each_member's_sign": {"agree": 4, "disagree": 0}, "on_each_pair's_order": {"agree": 5, "disagree": 1}, "mean_difference": 0.0575, "mean_absolute_difference_as_percent_of_the_mean_size": 14.7, "mean_absolute_difference_in_changes_between_members_as_percent_of_their_mean_size": 29.1}, "RPBE against r²SCAN": {"on_each_member's_sign": {"agree": 4, "disagree": 0}, "on_each_pair's_order": {"agree": 6, "disagree": 0}, "mean_difference": 0.23, "mean_absolute_difference_as_percent_of_the_mean_size": 34.6, "mean_absolute_difference_in_changes_between_members_as_percent_of_their_mean_size": 35.6}}}, {"quantity": "activation energy of that mover's dilute flux in the easiest direction less the perfect crystal's, in eV (with the segregation energy counted)", "methods_and_checks": ["r²SCAN forms and saddles in the DFT code, from a learned potential's search, with the other methods as single points on those structures, scaled to their own lattices. They're at 0 K, with one defect in a small periodic cell. Each activation energy counts from the lowest state in its own cell, so a boundary that binds the mover can have a higher one than the crystal and still carry more. H, B, C, N and O were made to travel only as interstitials. This sort missed its lab check, of activation energies in metals. Differences between guests in one metal were off by 0.41 eV, or 148% of their measured size. Differences between metals' self-diffusion were off by 0.50 eV, or 54% of their measured size. Most guests' measurements are of the triple product, which includes segregation, and were compared with the route's top over the guest in the perfect crystal. The median of three of our higher-energy boundaries stood for a polycrystal. Each was taken in its easiest direction, though a real polycrystal needs the harder ones too."], "members": [{"member": "Σ3 (112)[1-10] symmetric tilt boundary", "r²SCAN": -0.7, "PBEsol": -0.59, "RPBE": -0.59}, {"member": "Σ5 (310)[001] symmetric tilt boundary", "r²SCAN": -2.98, "PBEsol": -2.83, "RPBE": -2.65}, {"member": "Σ3 (111)[1-10] symmetric tilt boundary", "r²SCAN": -3.11, "PBEsol": -2.69, "RPBE": -2.72}, {"member": "Σ9 (114)[1-10] symmetric tilt boundary", "r²SCAN": -3.69, "PBEsol": -3.27, "RPBE": -3.31}], "agreement": {"margin": 0.05, "all methods": {"on_each_member's_sign": {"agree": 4, "disagree": 0}, "on_each_pair's_order": {"agree": 5, "disagree": 1}}, "PBEsol against r²SCAN": {"on_each_member's_sign": {"agree": 4, "disagree": 0}, "on_each_pair's_order": {"agree": 5, "disagree": 1}, "mean_difference": 0.275, "mean_absolute_difference_as_percent_of_the_mean_size": 10.5, "mean_absolute_difference_in_changes_between_members_as_percent_of_their_mean_size": 13.2}, "RPBE against r²SCAN": {"on_each_member's_sign": {"agree": 4, "disagree": 0}, "on_each_pair's_order": {"agree": 6, "disagree": 0}, "mean_difference": 0.302, "mean_absolute_difference_as_percent_of_the_mean_size": 11.5, "mean_absolute_difference_in_changes_between_members_as_percent_of_their_mean_size": 9.8}}}]}